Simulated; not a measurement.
{"property": "segregation of a dopant, solute or vacancy to a planar fault", "host": "AlAs", "host_structure": "zinc-blende", "fault": "intrinsic stacking fault on (1 1 1)", "guest": "Cd on a site of Al, at a charge of −1", "series": ["Guests on sites of Al at the intrinsic stacking fault on (1 1 1) in zinc-blende AlAs"], "definition": "A segregation energy is that of the cell with the guest at a site, less that with it at the reference, 12.7 Å from the fault's middle. A negative one means that the fault binds the guest. The cell has a uniform background of opposite charge, and no free carriers. The record is for this charge alone, which needn't be the stable one. The fault is polar: in r²SCAN an electron's potential energy steps by +0.049 eV across it, as the height rises towards the cation face. So a negative guest lies 0.049 eV higher anywhere above the fault, until free carriers screen the step. Its energies are shifted to count from the crystal on the other side, with the repeated cell's own field taken out. Every method takes r²SCAN's step, so they agree more than they otherwise would.", "method": "r²SCAN, with plane waves and PAW, in a fixed periodic cell of 192 sites, in which the faults lie 26 Å apart and the guest 13.9 Å from its images. The learned potential PET-MAD, which knows no charge, relaxed 20 starts, with the guest or its neighbours pushed off each site. r²SCAN relaxed every atom, from each ideal site, shaken and without symmetry. The plane waves faded out smoothly about a cutoff of 390 eV, with Gaussian smearing of 0.01 eV, and energies are taken to zero width. The k-mesh was 2×2×1, shifted off Γ. The DFT code's search for lower electronic states ran on each final structure, and included magnetic ones. HSE06 and PBEsol repeated the main sites as single points on r²SCAN's structures, at 300 and 300 eV. The structures were scaled by 0.999 for PBEsol, which brings the pure host to that functional's own volume. There is no spin–orbit coupling, and no vibration or temperature. Neighbours are listed out to 3.00 Å, or to 1.22 times the nearest one's distance if that is more.", "known_errors": "No segregation energy has been checked against a measurement. Wider or longer cells moved ten guests' energies by 0.003 eV (3%) on average, and at most by 0.019. A search with about three times the starts, and harder shakes, changed one of 32 cases drawn at random by over 0.01 eV: an interstitial H, by 0.08. None of those guests had a lone pair.", "segregation_energy_on_the_site_nearest_the_fault's_middle_eV": {"r2SCAN": -0.003, "HSE06": -0.001, "PBEsol": 0.009}, "agreement": "Every method is within 0.01 of zero.", "lowest_site_near_the_fault": {"height_ang": -2.88, "segregation_energy_eV": {"r2SCAN": -0.016, "HSE06": -0.019, "PBEsol": -0.013}}, "sites": [{"height_ang": 0.41, "segregation_energy_eV": {"r2SCAN": -0.003, "HSE06": -0.001, "PBEsol": 0.009}, "r2SCAN": {"without_the_guest": {"stacking": "hexagonal", "neighbours_ang": "3 As at 2.461, 1 As at 2.467", "bader_charge_e": 2.11}, "neighbours_ang": "4 As at 2.604", "move_off_the_site_ang": 0.02, "bader_charge_e": 0.56, "gap_on_a_mesh_that_misses_the_band_edges_eV": 1.82}}, {"height_ang": -2.88, "segregation_energy_eV": {"r2SCAN": -0.016, "HSE06": -0.019, "PBEsol": -0.013}, "r2SCAN": {"without_the_guest": {"stacking": "hexagonal", "neighbours_ang": "3 As at 2.461, 1 As at 2.467", "bader_charge_e": 2.11}, "neighbours_ang": "3 As at 2.598, 1 As at 2.605", "move_off_the_site_ang": 0.0, "bader_charge_e": 0.55, "gap_on_a_mesh_that_misses_the_band_edges_eV": 1.86}}, {"height_ang": 3.7, "segregation_energy_eV": {"r2SCAN": 0.04}, "r2SCAN": {"without_the_guest": {"stacking": "cubic", "neighbours_ang": "4 As at 2.459", "bader_charge_e": 2.11}, "neighbours_ang": "1 As at 2.597, 3 As at 2.602", "move_off_the_site_ang": 0.01, "bader_charge_e": 0.55, "gap_on_a_mesh_that_misses_the_band_edges_eV": 1.83}}, {"height_ang": 10.25, "segregation_energy_eV": {"r2SCAN": 0.049}, "r2SCAN": {"without_the_guest": {"stacking": "cubic", "neighbours_ang": "4 As at 2.459", "bader_charge_e": 2.11}, "neighbours_ang": "3 As at 2.595, 1 As at 2.600", "move_off_the_site_ang": 0.0, "bader_charge_e": 0.54, "gap_on_a_mesh_that_misses_the_band_edges_eV": 1.91}}, {"height_ang": -12.72, "role": "the reference", "stands_at_eV": 0.0, "r2SCAN": {"without_the_guest": {"stacking": "cubic", "neighbours_ang": "4 As at 2.459", "bader_charge_e": 2.11}, "neighbours_ang": "3 As at 2.595, 1 As at 2.600", "move_off_the_site_ang": 0.0, "bader_charge_e": 0.54, "gap_on_a_mesh_that_misses_the_band_edges_eV": 1.95}}], "clean_fault_r2SCAN": {"energy_mJ_per_m2": 27.0, "expansion_along_the_normal_ang": 0.024, "volume_for_each_site_ang3": 22.91}, "perfect_crystal_r2SCAN": {"space_group": "F-43m (216)", "unstrained_cell_to_which_the_indices_refer": {"a_ang": 5.679, "b_ang": 5.679, "c_ang": 5.679, "alpha": 90.0, "beta": 90.0, "gamma": 90.0}, "bulk_modulus_at_fixed_shape_and_sites_GPa": 76, "unstrained_gap_eV": 1.81}, "structures_r2SCAN": {"about": "The atoms are those nearest the guest, in Å from it, with z along the fault's normal.", "cell_ang": [[12.047, -6.955, 0.0], [0.0, 13.91, 0.0], [0.0, 0.0, 26.253]], "at_a_height_of_0.41_ang": ["Cd 0.000 0.000 0.000", "As 0.001 0.001 2.601", "As -2.120 -1.224 -0.892", "As 0.000 2.448 -0.891", "As 2.120 -1.224 -0.891", "Al -2.001 -1.156 3.296", "Al 0.001 2.313 3.297", "Al 2.003 -1.156 3.297", "Al -2.037 -3.479 -0.037", "Al 2.037 -3.478 -0.036", "Al -4.031 -0.025 -0.037", "Al -1.994 3.504 -0.036", "Al 1.994 3.504 -0.036", "Al 4.031 -0.025 -0.036", "Al -2.029 -1.171 -3.310", "Al 0.000 2.343 -3.309", "Al 2.029 -1.171 -3.309", "As 0.000 0.000 -4.111"], "at_the_reference": ["Cd 0.000 0.000 0.000", "As 2.117 1.223 -0.869", "As 0.000 -2.446 -0.869", "As -2.118 1.223 -0.869", "As 0.000 0.000 2.600", "Al -2.000 -1.155 3.303", "Al 2.000 -1.154 3.303", "Al 0.000 2.310 3.303", "Al 2.035 3.480 -0.020", "Al 4.031 0.024 -0.020", "Al -1.996 -3.503 -0.020", "Al 1.995 -3.502 -0.020", "Al -4.031 0.024 -0.020", "Al -2.036 3.480 -0.020", "Al 2.035 1.175 -3.281", "Al 0.000 -2.350 -3.281", "Al -2.036 1.176 -3.281"]}, "run_times": ["r²SCAN relaxation of the perfect crystal, in the DFT code (2 atoms): 7 s on 8 vCPUs (AMD EPYC).", "r²SCAN relaxation of a fault, with single points of it and of the perfect crystal, in the DFT code, 2 runs (16 to 28 atoms): 43 to 103 s each on 16 vCPUs (AMD EPYC).", "a search of a guest's sites and forms on the learned potential PET-MAD (192 atoms): 58 s on 16 vCPUs (Intel Xeon).", "r²SCAN runs of the wide cell without a guest, in the DFT code, 2 runs (192 atoms): 19 to 117 s each on 16 vCPUs (AMD EPYC).", "r²SCAN relaxation and single point of a guest at one site, in the DFT code, 5 runs (192 atoms): 256 to 361 s each on 16 vCPUs (AMD EPYC).", "HSE06 single points on r²SCAN's structures, in the DFT code (192 atoms): 53 s on one H100.", "PBEsol search for the perfect crystal's volume, in the DFT code (2 atoms): 4 s on 8 vCPUs (AMD EPYC).", "PBEsol single points on r²SCAN's structures, in the DFT code, 3 runs (192 atoms): 212 to 335 s each on 16 vCPUs (AMD EPYC 9755, Intel Xeon 6975P-C)."]}